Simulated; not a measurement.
{"material": "I-42m Cu₂CdGeSe₄(001) on F-43m CdS(100)", "family": "junctions of semiconductors and insulators", "design": {"substrate": "CdS F-43m", "film": "Cu2CdGeSe4", "fit": 1}, "method": "One abrupt interface between two stoichiometric slabs in vacuum, at 0 K, with the film strained to the substrate. Indices are on the axes of each space group's standard setting. Each crystal was relaxed beforehand in r²SCAN+rVV10 in VASP. The learned potential PET-MAD ranked its faces and endings, and with D3 chose the arrangement, and but for magnetic metals and some other magnets set the film's thinning and inner displacements and each slab's far face, which DFT holds as they are. r²SCAN+rVV10 in our DFT code (PAW, 480 eV, dipole correction) relaxed up to 6 Å on each side of the interface, and the same atoms of each slab alone, for up to three pairs of endings. The values are those of the pair with the highest work of separation less the cost of its two cuts, which is the potential's less what the bare slabs gain in DFT. Band edges are those of the unstrained bulk crystals in HSE06, plus any spin–orbit shift from r²SCAN in VASP, lined up by the atoms' potentials in each slab's middle, and followed to the interface along any field there.", "check_against_measurements": {"summary": "The valence offsets were compared with published measurements on 103 pairs, whatever face was measured, and the conduction offsets on 40, many of them derived from measured gaps. They were 0.91 and 0.93 eV off (root mean square). Half of the valence offsets were within 0.38 eV, but 19 missed by over 1 eV, and the worst by 3.9 eV. Sorted afterwards, those with a face that is said to be made neutral by a partly filled plane, or with a warning of a field, did no better than predicting no change, and those with a gap of over 6 eV were about 1.2 eV off. The work and the dipole are unchecked. About a fifth of the library was added after this comparison: most of its magnets, ordered alloys and semimetals, every crystal of over 24 atoms, and those with Pr, Nd or a noble gas.", "properties": {"valence offset": {"bar": "missed, with a mean error in a change of 0.92 eV, against a bar of 0.35 and 1.76 for predicting no change", "least_change_taken_as_resolved": "0.95 eV"}, "conduction offset": {"bar": "missed, with a mean error in a change of 0.70 eV, against a bar of 0.35 and 1.42 for predicting no change", "least_change_taken_as_resolved": "0.95 eV"}}}, "warnings": ["Nothing tests how far the two crystals would react in time, or whether this interface could be grown. Other faces, endings or oxygen contents can give very different values."], "caution": "Some of these results are doubtful; see the notes after them.", "substrate": {"formula": "CdS", "space_group": "F-43m", "lattice_lengths_A": [5.862, 5.862, 5.862], "face": "(100)", "cells_in_the_ending": 2, "outer_planes_before_relaxing": "Cd, S₂ at 1.5 Å, Cd₂ at 2.9 Å", "on_the_relaxed_bare_face": "each element's outermost atom lies at a depth of 0.0 Å for Cd and 0.2 Å for S", "hse06_gap_eV": 2.11, "r2scan_rvv10_gap_without_spin_orbit_coupling_eV": 1.5, "spin_orbit_coupling_included": true, "bare_ionisation_energy_eV": 6.21, "bare_electron_affinity_eV": 4.1}, "film": {"formula": "Cu2CdGeSe4", "space_group": "I-42m", "lattice_lengths_A": [5.754, 5.754, 11.037], "face": "(001)", "cells_in_the_ending": 1, "outer_planes_before_relaxing": "Cu, Se₂ at 1.3 Å, CdGe at 2.8 Å (the cut goes through a plane of Cu₂, and leaves it partly filled, with Cu)", "on_the_relaxed_bare_face": "each element's outermost atom lies at a depth of 0.0 Å for Cu, 0.1 Å for Se, 1.5 Å for Cd and 1.6 Å for Ge", "note": "The lattice lengths are the unstrained crystal's, and the bare levels the strained film's.", "hse06_gap_eV": 0.83, "r2scan_rvv10_gap_without_spin_orbit_coupling_eV": 0.17, "spin_orbit_coupling_included": true, "bare_ionisation_energy_eV": 5.33, "bare_electron_affinity_eV": 4.51}, "fit": "1 cell of Cu₂CdGeSe₄(001) on 2 of CdS(100), with [100] along [001], in 34.4 Å² and 64 atoms; the film is strained by +1.9% and +1.9% in the plane and −2.7% along its normal", "values": {"valence_offset_eV": 0.59, "conduction_offset_eV": -0.69, "work_of_separation_J_per_m2": 1.05, "shortest_distance_across_A": 2.26, "interface_dipole_eV": -0.29, "alignment": "straddling (type I), with the lower conduction edge in Cu₂CdGeSe₄ and the higher valence edge in Cu₂CdGeSe₄"}, "standard_errors": {}, "definitions": {"valence_offset_eV": "The film's valence edge less the substrate's.", "conduction_offset_eV": "The film's conduction edge less the substrate's.", "work_of_separation_J_per_m2": "The energy to part the interface into two relaxed slabs, with the film still strained.", "shortest_distance_across_A": "The shortest distance between an atom of the substrate and one of the film.", "interface_dipole_eV": "How far joining raises the film's levels against the substrate's, from where a common vacuum level puts them."}, "search": ["the learned potential PET-MAD, with D3's dispersion, relaxed 32 placings of 2 pairs of endings, and has a work of separation of 1.05 J/m² for this one", "CdS(100) is made neutral by a partly filled outer plane, and ends, before relaxing and in 2 cells of its face, in Cd, S₂ at 1.5 Å, Cd₂ at 2.9 Å", "Cu₂CdGeSe₄ ends, before relaxing and in one cell of its face, in Cu, Se₂ at 1.3 Å, CdGe at 2.8 Å (the cut goes through a plane of Cu₂, and leaves it partly filled, with Cu)"], "other_endings": ["in the same DFT with CdS ending in S, Cd₂ at 1.5 Å, S₂ at 2.9 Å, which ranks 0.85 J/m² behind: valence offset +1.94 eV, conduction offset +0.66 eV, dipole −0.55 eV and work of separation 0.50 J/m², with a bare ionisation energy of 7.82 eV for CdS and Cu–S nearest across (its joined cell's furthest atom, of Cu, moved 0.84 Å; less sure, for charge in r²SCAN's own bands)"], "bonding": "shortest distance across 2.26 Å (Cu–S, the film's atom first); contacts within 1.17 times their covalent radii and 0.7 Å of both atoms' shortest: Cu–S 5.8 per nm² at 2.26 Å, Se–Cd 5.8 per nm² at 2.70 Å", "structure": {"cell_A": [[4.145, 4.145, 0.0], [-4.145, 4.145, 0.0], [0.0, 0.0, 56.0]], "symbols": "Cd S S Cd Cd S S Cd Cd S S Cd Cd S S Cd Cd S S Cd Cd S S Cd Cd S S Cd Cd S S Cd Cu Se Se Cd Ge Se Se Cu Cu Se Se Cd Ge Se Se Cu Cu Se Se Cd Ge Se Se Cu Cu Se Se Cd Ge Se Se Cu", "substrate_atoms": 32, "positions_from_the_learned_potential_A": [[0.0, 8.28, 6.78], [1.82, 4.14, 6.98], [-1.82, 4.14, 6.98], [-2.07, 6.21, 8.47], [2.07, 6.22, 8.47], [0.0, 2.06, 9.95], [-0.0, 6.23, 9.95], [-0.0, 0.0, 11.4], [-0.0, 4.15, 11.4], [2.07, 4.15, 12.87], [-2.07, 4.15, 12.87], [-2.07, 6.22, 14.33], [-2.07, 2.07, 14.33], [-0.0, 2.07, 15.8], [-0.0, 6.22, 15.8], [-4.15, 4.15, 17.27], [0.0, 4.15, 17.27], [2.07, 4.15, 18.73], [-2.07, 4.15, 18.73], [2.07, 2.07, 20.2], [-2.07, 2.07, 20.2], [-0.0, 2.07, 21.66], [-0.0, 6.22, 21.66], [-4.15, 4.15, 23.13], [0.0, 4.15, 23.13], [2.07, 4.17, 24.58], [-2.07, 4.12, 24.58], [2.07, 2.07, 25.98], [-2.07, 2.07, 26.09], [0.04, 1.95, 27.5], [-0.04, 6.35, 27.5], [0.0, 4.15, 28.67], [-0.01, 4.15, 49.22], [0.2, 1.92, 49.19], [-0.22, 6.38, 49.19], [2.07, 6.22, 47.76], [2.07, 2.07, 47.69], [-2.07, 4.31, 46.23], [2.07, 3.99, 46.23], [4.14, 4.14, 45.03], [-0.0, 4.14, 45.03], [0.16, 6.22, 43.81], [-0.17, 2.07, 43.81], [2.07, 2.08, 42.34], [2.07, 6.22, 42.34], [2.07, 4.31, 40.87], [-2.07, 3.98, 40.87], [-0.0, 4.14, 39.65], [4.14, 4.14, 39.66], [0.16, 2.07, 38.43], [-0.17, 6.22, 38.44], [2.07, 6.22, 36.97], [2.07, 2.07, 36.97], [-2.07, 4.31, 35.5], [2.07, 3.98, 35.5], [-0.0, 0.0, 34.28], [-0.0, 4.15, 34.3], [0.19, 6.21, 33.08], [-0.19, 2.09, 33.07], [-2.07, 6.22, 31.68], [-2.07, 2.08, 31.59], [2.22, 4.28, 30.18], [-2.22, 4.02, 30.18], [4.13, 4.15, 28.63]], "relaxed_positions_A": [[0.0, 8.28, 6.78], [1.82, 4.14, 6.98], [-1.82, 4.14, 6.98], [-2.07, 6.21, 8.47], [2.07, 6.22, 8.47], [0.0, 2.06, 9.95], [-0.0, 6.23, 9.95], [0.0, 0.0, 11.4], [0.0, 4.15, 11.4], [2.07, 4.15, 12.87], [-2.07, 4.15, 12.87], [-2.07, 6.22, 14.33], [-2.07, 2.07, 14.33], [0.0, 2.07, 15.8], [0.0, 6.22, 15.8], [-4.15, 4.15, 17.27], [0.0, 4.15, 17.27], [2.07, 4.15, 18.73], [-2.07, 4.15, 18.73], [2.07, 2.07, 20.2], [-2.07, 2.07, 20.2], [0.0, 2.07, 21.66], [0.0, 6.22, 21.66], [-4.15, 4.15, 23.13], [0.0, 4.15, 23.13], [2.07, 4.17, 24.58], [-2.07, 4.12, 24.58], [2.07, 2.08, 25.98], [-2.07, 2.08, 26.09], [0.04, 1.94, 27.5], [-0.05, 6.35, 27.5], [-0.0, 4.15, 28.66], [-0.01, 4.15, 49.24], [0.21, 1.92, 49.21], [-0.21, 6.38, 49.21], [2.07, 6.22, 47.78], [2.07, 2.07, 47.71], [-2.07, 4.31, 46.25], [2.07, 3.99, 46.25], [4.14, 4.15, 45.04], [-0.0, 4.15, 45.04], [0.16, 6.22, 43.82], [-0.17, 2.08, 43.83], [2.07, 2.08, 42.36], [2.07, 6.22, 42.36], [2.07, 4.32, 40.89], [-2.07, 3.98, 40.89], [-0.0, 4.15, 39.67], [4.14, 4.15, 39.67], [0.16, 2.07, 38.45], [-0.17, 6.22, 38.45], [2.07, 6.22, 36.99], [2.07, 2.08, 36.99], [-2.07, 4.32, 35.52], [2.07, 3.98, 35.52], [-0.0, 0.0, 34.29], [0.0, 4.15, 34.31], [0.18, 6.21, 33.1], [-0.18, 2.09, 33.09], [-2.07, 6.22, 31.67], [-2.07, 2.08, 31.6], [2.22, 4.28, 30.19], [-2.22, 4.02, 30.18], [4.14, 4.15, 28.65]], "largest_force_eV_per_A": 0.01}, "notes_on_the_results": {"known_limit": "Our DFT code often warns that a k-mesh, which is shifted off Γ, lacks the crystal's symmetry. For 107 bulk crystals with that warning, the HSE06 gaps were within 0.1 eV of VASP's. Its effect on the slabs is untested. ", "warnings": ["CdS's bare levels, and so the dipole, are those of its partly filled plane, and may be far from a real surface's. So may the line-up, where the crystals hardly bond.", "Cu₂CdGeSe₄'s bare levels, and so the dipole, are those of its partly filled plane, and may be far from a real surface's. So may the line-up, where the crystals hardly bond.", "Alone, the slab of CdS has rearranged, moving an atom of Cd by 1.2 Å. Its bare levels are that slab's, and the work is measured against it."]}, "run_times": ["structure search with the learned potential PET-MAD and D3 (64 atoms): 113 s on 16 vCPUs (Intel Xeon).", "r²SCAN+rVV10 potentials and edges of a bulk crystal in our DFT code, 2 runs (2 to 8 atoms): 13 to 15 s each on 16 vCPUs (AMD EPYC, Intel Xeon).", "HSE06 band edges of a bulk crystal in our DFT code, 2 runs (2 to 8 atoms): 7 to 19 s each on 16 vCPUs (AMD EPYC, Intel Xeon).", "r²SCAN+rVV10 relaxation of a slab in our DFT code, 5 runs (32 to 64 atoms): 35 to 316 s each on 16 vCPUs (Intel Xeon).", "r²SCAN+rVV10 single point of a slab in our DFT code, 5 runs (32 to 64 atoms): 18 to 157 s each on 16 vCPUs (AMD EPYC, Intel Xeon)."]}